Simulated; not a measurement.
{"series": "Ordered monolayers: R–SO₃H → RSO₃* + H*; bare GaN(10-10); 4.06 molecules per nm²", "what_changes": "the tail", "about": "These values are gathered from the members' own records, and the series may have further members that aren't given here. A pair of members is compared in the methods that have both. The methods disagree on it if two put it in opposite orders, each by more than any stated margin, and it's otherwise too close to tell if one is within that margin. Signs are counted likewise. A percentage is null where the mean size is within the margin. Agreement between methods doesn't show that they're right.", "quantities": [{"quantity": "the energy of the equation, per molecule, in eV", "methods_and_checks": ["Plane-wave PAW DFT in VASP 6.6.1, at 0 K with no vibrations. rev-vdW-DF2 relaxed the structures, and r²SCAN+rVV10, optB88-vdW and BEEF-vdW are single points on those. These calculations missed our marks against measured monolayers, as their changes of work function are off by 69 to 87%, mostly too negative, and their energies are unchecked. A second, harder search of 55 random layers found a packing over 0.1 eV lower for 3 of them, by up to 0.3 eV (16%). It moved their changes of work function, which depend strongly on the packing, by about 0.14 eV (12%) on average, and by up to 1.6 eV."], "members": [{"member": "R = butyl", "rev-vdW-DF2": -3.7, "r²SCAN+rVV10": -4.01, "optB88-vdW": -3.99, "BEEF-vdW": -3.48}, {"member": "R = phenyl", "rev-vdW-DF2": -3.65, "r²SCAN+rVV10": -3.99, "optB88-vdW": -3.96, "BEEF-vdW": -3.41}, {"member": "R = octyl", "rev-vdW-DF2": -4.01, "r²SCAN+rVV10": -4.35, "optB88-vdW": -4.46, "BEEF-vdW": -3.67}, {"member": "R = dodecyl", "rev-vdW-DF2": -4.35, "r²SCAN+rVV10": -4.7, "optB88-vdW": -4.94, "BEEF-vdW": -3.86}, {"member": "R = octadecyl", "rev-vdW-DF2": -4.89, "r²SCAN+rVV10": -5.25, "optB88-vdW": -5.69, "BEEF-vdW": -4.24}], "agreement": {"margin": 0.1, "all methods": {"on_each_member's_sign": {"agree": 5, "disagree": 0}, "on_each_pair's_order": {"agree": 9, "disagree": 0, "too_close_to_tell": 1}}, "r²SCAN+rVV10 against rev-vdW-DF2": {"on_each_member's_sign": {"agree": 5, "disagree": 0}, "on_each_pair's_order": {"agree": 9, "disagree": 0, "too_close_to_tell": 1}, "mean_difference": -0.34, "mean_absolute_difference_as_percent_of_the_mean_size": 8.3, "mean_absolute_difference_in_changes_between_members_as_percent_of_their_mean_size": 3.5}, "optB88-vdW against rev-vdW-DF2": {"on_each_member's_sign": {"agree": 5, "disagree": 0}, "on_each_pair's_order": {"agree": 9, "disagree": 0, "too_close_to_tell": 1}, "mean_difference": -0.488, "mean_absolute_difference_as_percent_of_the_mean_size": 11.8, "mean_absolute_difference_in_changes_between_members_as_percent_of_their_mean_size": 41.5}, "BEEF-vdW against rev-vdW-DF2": {"on_each_member's_sign": {"agree": 5, "disagree": 0}, "on_each_pair's_order": {"agree": 9, "disagree": 0, "too_close_to_tell": 1}, "mean_difference": 0.388, "mean_absolute_difference_as_percent_of_the_mean_size": 9.4, "mean_absolute_difference_in_changes_between_members_as_percent_of_their_mean_size": 35.5}}}, {"quantity": "the change of work function, in eV", "methods_and_checks": ["Plane-wave PAW DFT in VASP 6.6.1, at 0 K with no vibrations. rev-vdW-DF2 relaxed the structures, and r²SCAN+rVV10, optB88-vdW and BEEF-vdW are single points on those. These calculations missed our marks against measured monolayers, as their changes of work function are off by 69 to 87%, mostly too negative, and their energies are unchecked. A second, harder search of 55 random layers found a packing over 0.1 eV lower for 3 of them, by up to 0.3 eV (16%). It moved their changes of work function, which depend strongly on the packing, by about 0.14 eV (12%) on average, and by up to 1.6 eV."], "members": [{"member": "R = butyl", "rev-vdW-DF2": -0.59, "r²SCAN+rVV10": -0.51, "optB88-vdW": -0.58, "BEEF-vdW": -0.45}, {"member": "R = phenyl", "rev-vdW-DF2": -1.21, "r²SCAN+rVV10": -1.16, "optB88-vdW": -1.21, "BEEF-vdW": -1.07}, {"member": "R = octyl", "rev-vdW-DF2": -0.47, "r²SCAN+rVV10": -0.4, "optB88-vdW": -0.46, "BEEF-vdW": -0.34}, {"member": "R = dodecyl", "rev-vdW-DF2": -0.1, "r²SCAN+rVV10": -0.02, "optB88-vdW": -0.09, "BEEF-vdW": 0.03}, {"member": "R = octadecyl", "rev-vdW-DF2": -0.1, "r²SCAN+rVV10": -0.02, "optB88-vdW": -0.09, "BEEF-vdW": 0.03}], "agreement": {"margin": 0.3, "all methods": {"on_each_member's_sign": {"agree": 3, "disagree": 0, "too_close_to_tell": 2}, "on_each_pair's_order": {"agree": 8, "disagree": 0, "too_close_to_tell": 2}}, "r²SCAN+rVV10 against rev-vdW-DF2": {"on_each_member's_sign": {"agree": 3, "disagree": 0, "too_close_to_tell": 2}, "on_each_pair's_order": {"agree": 8, "disagree": 0, "too_close_to_tell": 2}, "mean_difference": 0.072, "mean_absolute_difference_as_percent_of_the_mean_size": 14.6, "mean_absolute_difference_in_changes_between_members_as_percent_of_their_mean_size": 2.6}, "optB88-vdW against rev-vdW-DF2": {"on_each_member's_sign": {"agree": 3, "disagree": 0, "too_close_to_tell": 2}, "on_each_pair's_order": {"agree": 8, "disagree": 0, "too_close_to_tell": 2}, "mean_difference": 0.008, "mean_absolute_difference_as_percent_of_the_mean_size": 1.6, "mean_absolute_difference_in_changes_between_members_as_percent_of_their_mean_size": 0.7}, "BEEF-vdW against rev-vdW-DF2": {"on_each_member's_sign": {"agree": 3, "disagree": 0, "too_close_to_tell": 2}, "on_each_pair's_order": {"agree": 8, "disagree": 0, "too_close_to_tell": 2}, "mean_difference": 0.134, "mean_absolute_difference_as_percent_of_the_mean_size": 27.1, "mean_absolute_difference_in_changes_between_members_as_percent_of_their_mean_size": 1.1}}}]}